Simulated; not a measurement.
{"series": "Ordered monolayers: R = 11-hydroxyundecyl; bare Rh(111); 4.60 molecules per nm²", "what_changes": "the head", "about": "These values are gathered from the members' own records, and the series may have further members that aren't given here. A pair of members is compared in the methods that have both. The methods disagree on it if two put it in opposite orders, each by more than any stated margin, and it's otherwise too close to tell if one is within that margin. Signs are counted likewise. A percentage is null where the mean size is within the margin. Agreement between methods doesn't show that they're right.", "quantities": [{"quantity": "the energy of the equation, per molecule, in eV", "methods_and_checks": ["Plane-wave PAW DFT in VASP 6.6.1, at 0 K with no vibrations. rev-vdW-DF2 relaxed the structures, and r²SCAN+rVV10, optB88-vdW and BEEF-vdW are single points on those. These calculations missed our marks against measured monolayers, as their changes of work function are off by 69 to 87%, mostly too negative, and their energies are unchecked. A second, harder search of 55 random layers found a packing over 0.1 eV lower for 3 of them, by up to 0.3 eV (16%). It moved their changes of work function, which depend strongly on the packing, by about 0.14 eV (12%) on average, and by up to 1.6 eV."], "members": [{"member": "R–COOH → RCOO* + ½ H₂", "rev-vdW-DF2": -1.77, "r²SCAN+rVV10": -1.99, "optB88-vdW": -2.26, "BEEF-vdW": -1.26}, {"member": "R–PO(OH)₂ → RPO₃H* + ½ H₂", "rev-vdW-DF2": -2.41, "r²SCAN+rVV10": -2.69, "optB88-vdW": -2.94, "BEEF-vdW": -1.75}, {"member": "R–SH → RS* + ½ H₂", "rev-vdW-DF2": -2.9, "r²SCAN+rVV10": -3.15, "optB88-vdW": -3.2, "BEEF-vdW": -2.16}], "agreement": {"margin": 0.1, "all methods": {"on_each_member's_sign": {"agree": 3, "disagree": 0}, "on_each_pair's_order": {"agree": 3, "disagree": 0}}, "r²SCAN+rVV10 against rev-vdW-DF2": {"on_each_member's_sign": {"agree": 3, "disagree": 0}, "on_each_pair's_order": {"agree": 3, "disagree": 0}, "mean_difference": -0.25, "mean_absolute_difference_as_percent_of_the_mean_size": 10.6, "mean_absolute_difference_in_changes_between_members_as_percent_of_their_mean_size": 5.3}, "optB88-vdW against rev-vdW-DF2": {"on_each_member's_sign": {"agree": 3, "disagree": 0}, "on_each_pair's_order": {"agree": 3, "disagree": 0}, "mean_difference": -0.44, "mean_absolute_difference_as_percent_of_the_mean_size": 18.6, "mean_absolute_difference_in_changes_between_members_as_percent_of_their_mean_size": 20.4}, "BEEF-vdW against rev-vdW-DF2": {"on_each_member's_sign": {"agree": 3, "disagree": 0}, "on_each_pair's_order": {"agree": 3, "disagree": 0}, "mean_difference": 0.637, "mean_absolute_difference_as_percent_of_the_mean_size": 27.0, "mean_absolute_difference_in_changes_between_members_as_percent_of_their_mean_size": 20.4}}}, {"quantity": "the change of work function, in eV", "methods_and_checks": ["Plane-wave PAW DFT in VASP 6.6.1, at 0 K with no vibrations. rev-vdW-DF2 relaxed the structures, and r²SCAN+rVV10, optB88-vdW and BEEF-vdW are single points on those. These calculations missed our marks against measured monolayers, as their changes of work function are off by 69 to 87%, mostly too negative, and their energies are unchecked. A second, harder search of 55 random layers found a packing over 0.1 eV lower for 3 of them, by up to 0.3 eV (16%). It moved their changes of work function, which depend strongly on the packing, by about 0.14 eV (12%) on average, and by up to 1.6 eV."], "members": [{"member": "R–COOH → RCOO* + ½ H₂", "rev-vdW-DF2": -2.2, "r²SCAN+rVV10": -2.15, "optB88-vdW": -2.14, "BEEF-vdW": -1.96}, {"member": "R–PO(OH)₂ → RPO₃H* + ½ H₂", "rev-vdW-DF2": -1.71, "r²SCAN+rVV10": -1.62, "optB88-vdW": -1.65, "BEEF-vdW": -1.46}, {"member": "R–SH → RS* + ½ H₂", "rev-vdW-DF2": -2.34, "r²SCAN+rVV10": -2.29, "optB88-vdW": -2.29, "BEEF-vdW": -2.12}], "agreement": {"margin": 0.3, "all methods": {"on_each_member's_sign": {"agree": 3, "disagree": 0}, "on_each_pair's_order": {"agree": 2, "disagree": 0, "too_close_to_tell": 1}}, "r²SCAN+rVV10 against rev-vdW-DF2": {"on_each_member's_sign": {"agree": 3, "disagree": 0}, "on_each_pair's_order": {"agree": 2, "disagree": 0, "too_close_to_tell": 1}, "mean_difference": 0.0633, "mean_absolute_difference_as_percent_of_the_mean_size": 3.0, "mean_absolute_difference_in_changes_between_members_as_percent_of_their_mean_size": 6.3}, "optB88-vdW against rev-vdW-DF2": {"on_each_member's_sign": {"agree": 3, "disagree": 0}, "on_each_pair's_order": {"agree": 2, "disagree": 0, "too_close_to_tell": 1}, "mean_difference": 0.0567, "mean_absolute_difference_as_percent_of_the_mean_size": 2.7, "mean_absolute_difference_in_changes_between_members_as_percent_of_their_mean_size": 1.6}, "BEEF-vdW against rev-vdW-DF2": {"on_each_member's_sign": {"agree": 3, "disagree": 0}, "on_each_pair's_order": {"agree": 2, "disagree": 0, "too_close_to_tell": 1}, "mean_difference": 0.237, "mean_absolute_difference_as_percent_of_the_mean_size": 11.4, "mean_absolute_difference_in_changes_between_members_as_percent_of_their_mean_size": 4.8}}}]}